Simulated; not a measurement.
{"series": "Reactions of MoH2(EtCp)2 in the gas: exchange at Mo–EtCp", "what_changes": "the other molecule", "about": "These values are gathered from the members' own records, and the series may have further members that aren't given here. A pair of members is compared in the methods that have both. The methods disagree on it if two put it in opposite orders, each by more than any stated margin, and it's otherwise too close to tell if one is within that margin. Signs are counted likewise. A percentage is null where the mean size is within the margin. Agreement between methods doesn't show that they're right.", "quantities": [{"quantity": "the reaction's enthalpy at 298 K, in kJ/mol", "methods_and_checks": ["Single points in def2-TZVPD in PySCF, on ωB97X-D3(BJ) structures (or in a few cases ωB97X-V's) that the learned potential OrbMol-v2 proposed, with harmonic thermal terms. Each is one reaction of free molecules in the gas, which was listed by rule, and the pair may react faster in another way. Against measurements on small molecules, ωB97M-V missed three of our five marks. Its reaction enthalpies are off by 7 kJ/mol on average (8%) in 27 cases with no transition metal, which passed, and by 20 (24%) in 14 with one, which missed. Its 16 rates of abstraction are off threefold on average, which passed. Its 12 other rates are off twentyfold, and their changes between like cases by 106%, which missed. The worst are its only two of transition metals: Ti(NMe2)4 with NH3 is ten million times too slow, for no known reason, and Fe(CO)4 with H2, which changes spin, 20,000 times too fast. Its 20 activation energies are off by 7 kJ/mol (42%), which missed. In that order CCSD(T), which lacks that Ti case, is off by 6%, 16%, elevenfold, eightfold and 21%. Four more cases have no calculated rate. Nearly all the rates are of silanes and germanes, and none is of Mo, W, Ru, Rh or Ir, nor of an exchange between centres, a silylation, an addition to an oxo or a transfer of O."], "members": [{"member": "MoH2(EtCp)2 + Al(CH3)3 → MoH2(EtCp)(CH3) + Al(EtCp)(CH3)2 (EtCp is ethylcyclopentadienyl, C7H9)", "ωB97M-V": 239.0, "PW6B95-D3(BJ)": 236.8, "PBE0-D3(BJ)": 240.7, "r²SCAN-D4": 229.6}, {"member": "MoH2(EtCp)2 + AlCl3 → MoH2(EtCp)Cl + Al(EtCp)Cl2 (EtCp is ethylcyclopentadienyl, C7H9)", "note": "Its own record has doubts.", "ωB97M-V": 174.8, "PW6B95-D3(BJ)": 165.4, "PBE0-D3(BJ)": 167.9, "r²SCAN-D4": 161.2}, {"member": "MoH2(EtCp)2 + AlH3 → MoH3(EtCp) + AlH2(EtCp) (EtCp is ethylcyclopentadienyl, C7H9) (MoH3(EtCp) as a triplet)", "note": "Its own record has doubts.", "ωB97M-V": 233.8, "PW6B95-D3(BJ)": 241.6, "PBE0-D3(BJ)": 231.2, "r²SCAN-D4": 222.2}, {"member": "MoH2(EtCp)2 + CH3OH → MoH2(CH3O)(EtCp) + EtCpH (EtCp is ethylcyclopentadienyl, C7H9)", "note": "Its own record has doubts.", "ωB97M-V": 145.2, "PW6B95-D3(BJ)": 150.2, "PBE0-D3(BJ)": 149.3, "r²SCAN-D4": 128.6}, {"member": "MoH2(EtCp)2 + HCOOH → MoH2(EtCp)(HCOO) + EtCpH (EtCp is ethylcyclopentadienyl, C7H9)", "ωB97M-V": 147.7, "PW6B95-D3(BJ)": 154.6, "PBE0-D3(BJ)": 157.4, "r²SCAN-D4": 136.1}, {"member": "MoH2(EtCp)2 + HCl → MoH2(EtCp)Cl + EtCpH (EtCp is ethylcyclopentadienyl, C7H9)", "ωB97M-V": 128.8, "PW6B95-D3(BJ)": 129.8, "PBE0-D3(BJ)": 127.0, "r²SCAN-D4": 113.1}, {"member": "MoH2(EtCp)2 + HI → MoH2(EtCp)I + EtCpH (EtCp is ethylcyclopentadienyl, C7H9)", "ωB97M-V": 134.2, "PW6B95-D3(BJ)": 130.2, "PBE0-D3(BJ)": 126.7, "r²SCAN-D4": 118.4}, {"member": "MoH2(EtCp)2 + N2H4 → MoH2(NH2NH)(EtCp) + EtCpH (EtCp is ethylcyclopentadienyl, C7H9)", "ωB97M-V": 144.0, "PW6B95-D3(BJ)": 151.1, "PBE0-D3(BJ)": 148.2, "r²SCAN-D4": 130.5}, {"member": "MoH2(EtCp)2 + SiH4 → MoH2(EtCp)(SiH3) + EtCpH (EtCp is ethylcyclopentadienyl, C7H9) (MoH2(EtCp)(SiH3) as a triplet)", "note": "Its own record has doubts.", "ωB97M-V": 252.5, "PW6B95-D3(BJ)": 267.0, "PBE0-D3(BJ)": 249.3, "r²SCAN-D4": 251.5}], "agreement": {"margin": 4.0, "all methods": {"on_each_member's_sign": {"agree": 9, "disagree": 0}, "on_each_pair's_order": {"agree": 31, "disagree": 1, "too_close_to_tell": 4}}, "PW6B95-D3(BJ) against ωB97M-V": {"on_each_member's_sign": {"agree": 9, "disagree": 0}, "on_each_pair's_order": {"agree": 31, "disagree": 1, "too_close_to_tell": 4}, "mean_difference": 2.97, "mean_absolute_difference_as_percent_of_the_mean_size": 3.6, "mean_absolute_difference_in_changes_between_members_as_percent_of_their_mean_size": 15.3}, "PBE0-D3(BJ) against ωB97M-V": {"on_each_member's_sign": {"agree": 9, "disagree": 0}, "on_each_pair's_order": {"agree": 32, "disagree": 0, "too_close_to_tell": 4}, "mean_difference": -0.256, "mean_absolute_difference_as_percent_of_the_mean_size": 2.6, "mean_absolute_difference_in_changes_between_members_as_percent_of_their_mean_size": 11.9}, "r²SCAN-D4 against ωB97M-V": {"on_each_member's_sign": {"agree": 9, "disagree": 0}, "on_each_pair's_order": {"agree": 33, "disagree": 0, "too_close_to_tell": 3}, "mean_difference": -12.1, "mean_absolute_difference_as_percent_of_the_mean_size": 6.8, "mean_absolute_difference_in_changes_between_members_as_percent_of_their_mean_size": 9.0}}}, {"quantity": "the enthalpy of the fastest path's highest saddle over the free reactants at 298 K, in kJ/mol", "methods_and_checks": ["Single points in def2-TZVPD in PySCF, on ωB97X-D3(BJ) structures (or in a few cases ωB97X-V's) that the learned potential OrbMol-v2 proposed, with harmonic thermal terms. Each is one reaction of free molecules in the gas, which was listed by rule, and the pair may react faster in another way. Against measurements on small molecules, ωB97M-V missed three of our five marks. Its reaction enthalpies are off by 7 kJ/mol on average (8%) in 27 cases with no transition metal, which passed, and by 20 (24%) in 14 with one, which missed. Its 16 rates of abstraction are off threefold on average, which passed. Its 12 other rates are off twentyfold, and their changes between like cases by 106%, which missed. The worst are its only two of transition metals: Ti(NMe2)4 with NH3 is ten million times too slow, for no known reason, and Fe(CO)4 with H2, which changes spin, 20,000 times too fast. Its 20 activation energies are off by 7 kJ/mol (42%), which missed. In that order CCSD(T), which lacks that Ti case, is off by 6%, 16%, elevenfold, eightfold and 21%. Four more cases have no calculated rate. Nearly all the rates are of silanes and germanes, and none is of Mo, W, Ru, Rh or Ir, nor of an exchange between centres, a silylation, an addition to an oxo or a transfer of O."], "members": [{"member": "MoH2(EtCp)2 + AlCl3 → MoH2(EtCp)Cl + Al(EtCp)Cl2 (EtCp is ethylcyclopentadienyl, C7H9)", "note": "Its own record has doubts.", "ωB97M-V": 92.7, "PW6B95-D3(BJ)": 78.2, "PBE0-D3(BJ)": 86.9, "r²SCAN-D4": 88.2}, {"member": "MoH2(EtCp)2 + AlH3 → MoH3(EtCp) + AlH2(EtCp) (EtCp is ethylcyclopentadienyl, C7H9) (MoH3(EtCp) as a triplet)", "note": "Its own record has doubts.", "ωB97M-V": 94.5, "PW6B95-D3(BJ)": 91.4, "PBE0-D3(BJ)": 81.1, "r²SCAN-D4": 72.9}, {"member": "MoH2(EtCp)2 + CH3OH → MoH2(CH3O)(EtCp) + EtCpH (EtCp is ethylcyclopentadienyl, C7H9)", "note": "Its own record has doubts.", "ωB97M-V": 164.8, "PW6B95-D3(BJ)": 162.7, "PBE0-D3(BJ)": 146.7, "r²SCAN-D4": 120.1}, {"member": "MoH2(EtCp)2 + HCOOH → MoH2(EtCp)(HCOO) + EtCpH (EtCp is ethylcyclopentadienyl, C7H9)", "ωB97M-V": 137.7, "PW6B95-D3(BJ)": 127.4, "PBE0-D3(BJ)": 126.7, "r²SCAN-D4": 111.5}, {"member": "MoH2(EtCp)2 + HCl → MoH2(EtCp)Cl + EtCpH (EtCp is ethylcyclopentadienyl, C7H9)", "ωB97M-V": 110.4, "PW6B95-D3(BJ)": 98.6, "PBE0-D3(BJ)": 92.8, "r²SCAN-D4": 83.3}, {"member": "MoH2(EtCp)2 + HI → MoH2(EtCp)I + EtCpH (EtCp is ethylcyclopentadienyl, C7H9)", "ωB97M-V": 179.2, "PW6B95-D3(BJ)": 167.4, "PBE0-D3(BJ)": 157.7, "r²SCAN-D4": 156.3}, {"member": "MoH2(EtCp)2 + N2H4 → MoH2(NH2NH)(EtCp) + EtCpH (EtCp is ethylcyclopentadienyl, C7H9)", "ωB97M-V": 158.0, "PW6B95-D3(BJ)": 157.7, "PBE0-D3(BJ)": 146.1, "r²SCAN-D4": 127.0}, {"member": "MoH2(EtCp)2 + SiH4 → MoH2(EtCp)(SiH3) + EtCpH (EtCp is ethylcyclopentadienyl, C7H9) (MoH2(EtCp)(SiH3) as a triplet)", "note": "Its own record has doubts.", "ωB97M-V": 174.0, "PW6B95-D3(BJ)": 170.1, "PBE0-D3(BJ)": 149.4, "r²SCAN-D4": 150.9}], "agreement": {"margin": 4.0, "all methods": {"on_each_member's_sign": {"agree": 8, "disagree": 0}, "on_each_pair's_order": {"agree": 22, "disagree": 3, "too_close_to_tell": 3}}, "PW6B95-D3(BJ) against ωB97M-V": {"on_each_member's_sign": {"agree": 8, "disagree": 0}, "on_each_pair's_order": {"agree": 26, "disagree": 0, "too_close_to_tell": 2}, "mean_difference": -7.23, "mean_absolute_difference_as_percent_of_the_mean_size": 5.2, "mean_absolute_difference_in_changes_between_members_as_percent_of_their_mean_size": 15.2}, "PBE0-D3(BJ) against ωB97M-V": {"on_each_member's_sign": {"agree": 8, "disagree": 0}, "on_each_pair's_order": {"agree": 24, "disagree": 0, "too_close_to_tell": 4}, "mean_difference": -15.5, "mean_absolute_difference_as_percent_of_the_mean_size": 11.1, "mean_absolute_difference_in_changes_between_members_as_percent_of_their_mean_size": 17.4}, "r²SCAN-D4 against ωB97M-V": {"on_each_member's_sign": {"agree": 8, "disagree": 0}, "on_each_pair's_order": {"agree": 25, "disagree": 2, "too_close_to_tell": 1}, "mean_difference": -25.1, "mean_absolute_difference_as_percent_of_the_mean_size": 18.1, "mean_absolute_difference_in_changes_between_members_as_percent_of_their_mean_size": 29.0}}}]}